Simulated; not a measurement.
{"series": "Reactions with BH3 in the gas: exchange of ligands, by its B–H, at a precursor's Cl", "what_changes": "the precursor, which may be a fragment of one or the product of its earlier exchanges, and may never have been made", "about": "These values are gathered from the members' own records, and the series may have further members that aren't given here. A pair of members is compared in the methods that have both. The methods disagree on it if two put it in opposite orders, each by more than any stated margin, and it's otherwise too close to tell if one is within that margin. Signs are counted likewise. A percentage is null where the mean size is within the margin. Agreement between methods doesn't show that they're right.", "quantities": [{"quantity": "the reaction's enthalpy at 298 K, in kJ/mol", "methods_and_checks": ["Single points in def2-TZVPD in PySCF, on ωB97X-D3(BJ) structures (or in a few cases ωB97X-V's) that the learned potential OrbMol-v2 proposed, with harmonic thermal terms. Each is one reaction of free molecules in the gas, which was listed by rule, and the pair may react faster in another way. Against measurements on small molecules, ωB97M-V missed three of our five marks. Its reaction enthalpies are off by 7 kJ/mol on average (8%) in 27 cases with no transition metal, which passed, and by 20 (24%) in 14 with one, which missed. Its 16 rates of abstraction are off threefold on average, which passed. Its 12 other rates are off twentyfold, and their changes between like cases by 106%, which missed. The worst are its only two of transition metals: Ti(NMe2)4 with NH3 is ten million times too slow, for no known reason, and Fe(CO)4 with H2, which changes spin, 20,000 times too fast. Its 20 activation energies are off by 7 kJ/mol (42%), which missed. In that order CCSD(T), which lacks that Ti case, is off by 6%, 16%, elevenfold, eightfold and 21%. Four more cases have no calculated rate. Nearly all the rates are of silanes and germanes, and none is of Mo, W, Ru, Rh or Ir, nor of an exchange between centres, a silylation, an addition to an oxo or a transfer of O."], "members": [{"member": "Al(CH3)2Cl + BH3 → AlH(CH3)2 + BH2Cl", "ωB97M-V": 73.6, "PW6B95-D3(BJ)": 70.7, "PBE0-D3(BJ)": 69.8, "r²SCAN-D4": 73.1}, {"member": "AlCl3 + BH3 → AlHCl2 + BH2Cl", "ωB97M-V": 45.5, "PW6B95-D3(BJ)": 42.8, "PBE0-D3(BJ)": 41.8, "r²SCAN-D4": 46.1}, {"member": "AlH2Cl + BH3 → AlH3 + BH2Cl", "note": "Its own record has doubts.", "ωB97M-V": 64.2, "PW6B95-D3(BJ)": 61.7, "PBE0-D3(BJ)": 60.2, "r²SCAN-D4": 64.0}, {"member": "AlHCl2 + BH3 → AlH2Cl + BH2Cl", "note": "Its own record has doubts.", "ωB97M-V": 57.9, "PW6B95-D3(BJ)": 55.2, "PBE0-D3(BJ)": 54.0, "r²SCAN-D4": 58.1}, {"member": "BCl3 + BH3 → BHCl2 + BH2Cl", "note": "Its own record has doubts.", "ωB97M-V": -25.3, "PW6B95-D3(BJ)": -28.5, "PBE0-D3(BJ)": -26.9, "r²SCAN-D4": -25.9}, {"member": "BHCl2 + BH3 → BH2Cl + BH2Cl", "ωB97M-V": -9.3, "PW6B95-D3(BJ)": -11.0, "PBE0-D3(BJ)": -10.0, "r²SCAN-D4": -8.9}, {"member": "Co(tmeda)Cl2 + BH3 → CoH(tmeda)Cl + BH2Cl (tmeda is tetramethylethylenediamine, C6H16N2) (Co(tmeda)Cl2 as a quartet) (CoH(tmeda)Cl as a quartet)", "ωB97M-V": 82.0, "PW6B95-D3(BJ)": 83.0, "PBE0-D3(BJ)": 79.8, "r²SCAN-D4": 76.7}, {"member": "CoCl2 + BH3 → CoHCl + BH2Cl (CoCl2 as a quartet) (CoHCl as a quartet)", "ωB97M-V": 57.1, "PW6B95-D3(BJ)": 55.6, "PBE0-D3(BJ)": 51.0, "r²SCAN-D4": 64.3}, {"member": "CrO2Cl2 + BH3 → CrH(O)2Cl + BH2Cl", "note": "Its own record has doubts.", "ωB97M-V": -25.4, "PW6B95-D3(BJ)": -12.3, "PBE0-D3(BJ)": -11.5, "r²SCAN-D4": 6.6}, {"member": "CuCl + BH3 → CuH + BH2Cl", "ωB97M-V": 21.5, "PW6B95-D3(BJ)": 17.4, "PBE0-D3(BJ)": 15.2, "r²SCAN-D4": 8.2}, {"member": "GeCl4 + BH3 → GeHCl3 + BH2Cl", "ωB97M-V": -39.9, "PW6B95-D3(BJ)": -42.9, "PBE0-D3(BJ)": -43.4, "r²SCAN-D4": -42.6}, {"member": "GeH2Cl2 + BH3 → GeH3Cl + BH2Cl", "ωB97M-V": -29.5, "PW6B95-D3(BJ)": -31.5, "PBE0-D3(BJ)": -32.4, "r²SCAN-D4": -32.3}, {"member": "GeH3Cl + BH3 → GeH4 + BH2Cl", "ωB97M-V": -33.3, "PW6B95-D3(BJ)": -35.2, "PBE0-D3(BJ)": -36.6, "r²SCAN-D4": -38.0}, {"member": "HfCl4 + BH3 → HfHCl3 + BH2Cl", "ωB97M-V": 96.1, "PW6B95-D3(BJ)": 98.0, "PBE0-D3(BJ)": 96.7, "r²SCAN-D4": 101.7}, {"member": "HfH2Cl2 + BH3 → HfH3Cl + BH2Cl", "note": "Its own record has doubts.", "ωB97M-V": 117.8, "PW6B95-D3(BJ)": 118.6, "PBE0-D3(BJ)": 116.8, "r²SCAN-D4": 121.8}, {"member": "HfH3Cl + BH3 → HfH4 + BH2Cl", "note": "Its own record has doubts.", "ωB97M-V": 123.6, "PW6B95-D3(BJ)": 123.9, "PBE0-D3(BJ)": 121.8, "r²SCAN-D4": 126.8}, {"member": "HfHCl3 + BH3 → HfH2Cl2 + BH2Cl", "note": "Its own record has doubts.", "ωB97M-V": 109.2, "PW6B95-D3(BJ)": 110.6, "PBE0-D3(BJ)": 109.1, "r²SCAN-D4": 114.2}, {"member": "InCl3 + BH3 → InHCl2 + BH2Cl", "ωB97M-V": -12.8, "PW6B95-D3(BJ)": -12.9, "PBE0-D3(BJ)": -15.4, "r²SCAN-D4": -14.8}, {"member": "InH2Cl + BH3 → InH3 + BH2Cl", "ωB97M-V": 24.2, "PW6B95-D3(BJ)": 25.2, "PBE0-D3(BJ)": 22.4, "r²SCAN-D4": 24.8}, {"member": "InHCl2 + BH3 → InH2Cl + BH2Cl", "ωB97M-V": 6.8, "PW6B95-D3(BJ)": 6.7, "PBE0-D3(BJ)": 4.2, "r²SCAN-D4": 5.7}, {"member": "IrCl(CO)3 + BH3 → IrH(CO)3 + BH2Cl", "ωB97M-V": -30.3, "PW6B95-D3(BJ)": -31.8, "PBE0-D3(BJ)": -35.3, "r²SCAN-D4": -34.3}, {"member": "IrCl3 + BH3 → IrHCl2 + BH2Cl (IrCl3 as a triplet) (IrHCl2 as a triplet)", "note": "Its own record has doubts.", "ωB97M-V": -128.6, "PBE0-D3(BJ)": -124.2, "r²SCAN-D4": -119.0}, {"member": "Mo((CH3)3CN)2Cl2 + BH3 → MoH((CH3)3CN)2Cl + BH2Cl", "note": "Its own record has doubts.", "ωB97M-V": 19.3, "PW6B95-D3(BJ)": 25.7, "PBE0-D3(BJ)": 25.3, "r²SCAN-D4": 30.5}, {"member": "MoCl4 + BH3 → MoHCl3 + BH2Cl (MoCl4 as a triplet) (MoHCl3 as a triplet)", "ωB97M-V": -0.7, "PW6B95-D3(BJ)": 8.1, "PBE0-D3(BJ)": 4.8, "r²SCAN-D4": 10.6}, {"member": "MoCl5 + BH3 → MoHCl4 + BH2Cl", "note": "Its own record has doubts.", "ωB97M-V": -53.0, "PW6B95-D3(BJ)": -41.0, "PBE0-D3(BJ)": -45.0, "r²SCAN-D4": -32.8}, {"member": "MoCp2Cl2 + BH3 → MoHCp2Cl + BH2Cl (Cp is cyclopentadienyl, C5H5)", "ωB97M-V": -51.6, "PW6B95-D3(BJ)": -50.5, "PBE0-D3(BJ)": -60.2, "r²SCAN-D4": -56.6}, {"member": "MoH(O)2Cl + BH3 → MoH2(O)2 + BH2Cl", "note": "Its own record has doubts.", "ωB97M-V": 47.2, "PW6B95-D3(BJ)": 51.1, "PBE0-D3(BJ)": 50.0, "r²SCAN-D4": 56.2}, {"member": "MoH2(O)Cl2 + BH3 → MoH3(O)Cl + BH2Cl", "note": "Its own record has doubts.", "ωB97M-V": -16.4, "PW6B95-D3(BJ)": -10.3, "PBE0-D3(BJ)": -12.2, "r²SCAN-D4": -4.8}, {"member": "MoH2Cl2 + BH3 → MoH3Cl + BH2Cl (MoH2Cl2 as a triplet) (MoH3Cl as a triplet)", "note": "Its own record has doubts.", "ωB97M-V": 50.2, "PW6B95-D3(BJ)": 52.7, "PBE0-D3(BJ)": 49.6, "r²SCAN-D4": 52.3}, {"member": "MoH2Cl3 + BH3 → MoH3Cl2 + BH2Cl", "note": "Its own record has doubts.", "ωB97M-V": -1.8, "PW6B95-D3(BJ)": 2.9, "PBE0-D3(BJ)": 0.5, "r²SCAN-D4": 3.2}, {"member": "MoH3Cl2 + BH3 → MoH4Cl + BH2Cl", "note": "Its own record has doubts.", "ωB97M-V": 52.6, "PW6B95-D3(BJ)": 56.1, "PBE0-D3(BJ)": 52.5, "r²SCAN-D4": 56.1}, {"member": "MoHCl3 + BH3 → MoH2Cl2 + BH2Cl (MoHCl3 as a triplet) (MoH2Cl2 as a triplet)", "ωB97M-V": 37.7, "PW6B95-D3(BJ)": 43.4, "PBE0-D3(BJ)": 41.2, "r²SCAN-D4": 45.6}, {"member": "MoHCl4 + BH3 → MoH2Cl3 + BH2Cl", "note": "Its own record has doubts.", "ωB97M-V": -60.9, "PW6B95-D3(BJ)": -47.3, "PBE0-D3(BJ)": -51.5, "r²SCAN-D4": -36.9}, {"member": "MoO2Cl2 + BH3 → MoH(O)2Cl + BH2Cl", "note": "Its own record has doubts.", "ωB97M-V": 21.5, "PW6B95-D3(BJ)": 28.4, "PBE0-D3(BJ)": 28.2, "r²SCAN-D4": 36.9}, {"member": "MoOCl3 + BH3 → MoH(O)Cl2 + BH2Cl", "note": "Its own record has doubts.", "ωB97M-V": -18.0, "PW6B95-D3(BJ)": -10.5, "PBE0-D3(BJ)": -12.6, "r²SCAN-D4": -4.8}, {"member": "MoOCl4 + BH3 → MoH(O)Cl3 + BH2Cl", "note": "Its own record has doubts.", "ωB97M-V": -58.8, "PW6B95-D3(BJ)": -46.2, "PBE0-D3(BJ)": -49.3, "r²SCAN-D4": -34.9}, {"member": "Nb(CH3)3Cl2 + BH3 → NbH(CH3)3Cl + BH2Cl", "note": "Its own record has doubts.", "ωB97M-V": 61.8, "PW6B95-D3(BJ)": 66.7, "PBE0-D3(BJ)": 62.1, "r²SCAN-D4": 70.2}, {"member": "NbCl5 + BH3 → NbHCl4 + BH2Cl", "ωB97M-V": -5.2, "PW6B95-D3(BJ)": 3.5, "PBE0-D3(BJ)": 0.2, "r²SCAN-D4": 10.6}, {"member": "NbH2Cl3 + BH3 → NbH3Cl2 + BH2Cl", "note": "Its own record has doubts.", "ωB97M-V": 24.3, "PW6B95-D3(BJ)": 30.6, "PBE0-D3(BJ)": 28.2, "r²SCAN-D4": 36.4}, {"member": "NbH3Cl2 + BH3 → NbH4Cl + BH2Cl", "note": "Its own record has doubts.", "ωB97M-V": 108.4, "PW6B95-D3(BJ)": 110.5, "PBE0-D3(BJ)": 109.4, "r²SCAN-D4": 115.0}, {"member": "NbHCl4 + BH3 → NbH2Cl3 + BH2Cl", "ωB97M-V": 23.8, "PW6B95-D3(BJ)": 33.2, "PBE0-D3(BJ)": 30.5, "r²SCAN-D4": 40.9}, {"member": "Ni(tmeda)Cl2 + BH3 → NiH(tmeda)Cl + BH2Cl (tmeda is tetramethylethylenediamine, C6H16N2) (Ni(tmeda)Cl2 as a triplet) (NiH(tmeda)Cl as a triplet)", "note": "Its own record has doubts.", "ωB97M-V": 69.6, "PW6B95-D3(BJ)": 69.7, "PBE0-D3(BJ)": 66.9, "r²SCAN-D4": 64.2}, {"member": "NiCl2 + BH3 → NiHCl + BH2Cl (NiCl2 as a triplet) (NiHCl as a triplet)", "note": "Its own record has doubts.", "ωB97M-V": 42.8, "PW6B95-D3(BJ)": 46.9, "PBE0-D3(BJ)": 42.7, "r²SCAN-D4": 55.8}, {"member": "NiH(tmeda)Cl + BH3 → NiH2(tmeda) + BH2Cl (tmeda is tetramethylethylenediamine, C6H16N2) (NiH(tmeda)Cl as a triplet)", "note": "Its own record has doubts.", "ωB97M-V": 49.2, "PW6B95-D3(BJ)": 47.6, "PBE0-D3(BJ)": 50.0, "r²SCAN-D4": 21.4}, {"member": "NiHCl + BH3 → NiH2 + BH2Cl (NiHCl as a triplet) (NiH2 as a triplet)", "note": "Its own record has doubts.", "ωB97M-V": 48.4, "PW6B95-D3(BJ)": 49.1, "PBE0-D3(BJ)": 47.4, "r²SCAN-D4": 45.5}, {"member": "PtCl2(CO)2 + BH3 → PtHCl(CO)2 + BH2Cl", "note": "Its own record has doubts.", "ωB97M-V": -80.7, "PW6B95-D3(BJ)": -76.8, "PBE0-D3(BJ)": -77.6, "r²SCAN-D4": -72.9}, {"member": "PtHCl(CO)2 + BH3 → PtH2(CO)2 + BH2Cl", "ωB97M-V": -57.2, "PW6B95-D3(BJ)": -56.0, "PBE0-D3(BJ)": -59.3, "r²SCAN-D4": -58.1}, {"member": "ReCl5 + BH3 → ReHCl4 + BH2Cl (ReCl5 as a triplet) (ReHCl4 as a triplet)", "note": "Its own record has doubts.", "ωB97M-V": -44.2, "PW6B95-D3(BJ)": -36.6, "PBE0-D3(BJ)": -39.8, "r²SCAN-D4": -33.4}, {"member": "RhCl(CO)2 + BH3 → RhH(CO)2 + BH2Cl", "note": "Its own record has doubts.", "ωB97M-V": -18.4, "PW6B95-D3(BJ)": -18.0, "PBE0-D3(BJ)": -16.6, "r²SCAN-D4": -7.1}, {"member": "RhCl(PF3)2 + BH3 → RhH(PF3)2 + BH2Cl", "note": "Its own record has doubts.", "ωB97M-V": -7.9, "PW6B95-D3(BJ)": -5.5, "PBE0-D3(BJ)": -6.8, "r²SCAN-D4": 4.4}, {"member": "RhCl3 + BH3 → RhHCl2 + BH2Cl (RhHCl2 as a triplet)", "note": "Its own record has doubts.", "ωB97M-V": -122.0, "PW6B95-D3(BJ)": -118.0, "PBE0-D3(BJ)": -128.1, "r²SCAN-D4": -125.0}, {"member": "RhH2Cl + BH3 → RhH3 + BH2Cl", "note": "Its own record has doubts.", "ωB97M-V": -61.8, "PW6B95-D3(BJ)": -62.2, "PBE0-D3(BJ)": -67.2, "r²SCAN-D4": -64.8}, {"member": "RhHCl2 + BH3 → RhH2Cl + BH2Cl (RhHCl2 as a triplet)", "note": "Its own record has doubts.", "ωB97M-V": -76.4, "PW6B95-D3(BJ)": -68.7, "PBE0-D3(BJ)": -66.6, "r²SCAN-D4": -51.6}, {"member": "RuCl2(CO)3 + BH3 → RuHCl(CO)3 + BH2Cl", "note": "Its own record has doubts.", "ωB97M-V": -89.5, "PW6B95-D3(BJ)": -85.6, "PBE0-D3(BJ)": -85.7, "r²SCAN-D4": -77.5}, {"member": "RuCl4 + BH3 → RuHCl3 + BH2Cl", "note": "Its own record has doubts.", "ωB97M-V": -85.4, "PW6B95-D3(BJ)": -78.3, "PBE0-D3(BJ)": -82.4, "r²SCAN-D4": -72.9}, {"member": "RuHCl(CO)3 + BH3 → RuH2(CO)3 + BH2Cl", "note": "Its own record has doubts.", "ωB97M-V": -7.6, "PW6B95-D3(BJ)": -7.5, "PBE0-D3(BJ)": -12.4, "r²SCAN-D4": -10.6}, {"member": "RuHCl3 + BH3 → RuH2Cl2 + BH2Cl (RuH2Cl2 as a triplet)", "note": "Its own record has doubts.", "ωB97M-V": -99.0, "PW6B95-D3(BJ)": -91.2, "PBE0-D3(BJ)": -101.0, "r²SCAN-D4": -95.3}, {"member": "ScCl3 + BH3 → ScHCl2 + BH2Cl", "ωB97M-V": 115.5, "PW6B95-D3(BJ)": 120.3, "PBE0-D3(BJ)": 119.2, "r²SCAN-D4": 126.0}, {"member": "ScCp2Cl + BH3 → ScHCp2 + BH2Cl (Cp is cyclopentadienyl, C5H5)", "ωB97M-V": 114.2, "PW6B95-D3(BJ)": 117.4, "PBE0-D3(BJ)": 114.1, "r²SCAN-D4": 118.5}, {"member": "ScH2Cl + BH3 → ScH3 + BH2Cl", "note": "Its own record has doubts.", "ωB97M-V": 129.0, "PW6B95-D3(BJ)": 131.8, "PBE0-D3(BJ)": 130.0, "r²SCAN-D4": 135.1}, {"member": "ScHCl2 + BH3 → ScH2Cl + BH2Cl", "note": "Its own record has doubts.", "ωB97M-V": 124.0, "PW6B95-D3(BJ)": 127.6, "PBE0-D3(BJ)": 126.1, "r²SCAN-D4": 132.0}, {"member": "SiCl(CH3)3 + BH3 → SiH(CH3)3 + BH2Cl", "ωB97M-V": 17.1, "PW6B95-D3(BJ)": 11.8, "PBE0-D3(BJ)": 12.3, "r²SCAN-D4": 13.1}, {"member": "SiCl4 + BH3 → SiHCl3 + BH2Cl", "ωB97M-V": -10.7, "PW6B95-D3(BJ)": -15.3, "PBE0-D3(BJ)": -15.5, "r²SCAN-D4": -14.1}, {"member": "SiH2Cl2 + BH3 → SiH3Cl + BH2Cl", "ωB97M-V": -4.3, "PW6B95-D3(BJ)": -8.0, "PBE0-D3(BJ)": -8.4, "r²SCAN-D4": -7.3}, {"member": "SiHCl3 + BH3 → SiH2Cl2 + BH2Cl", "ωB97M-V": -4.0, "PW6B95-D3(BJ)": -8.2, "PBE0-D3(BJ)": -8.4, "r²SCAN-D4": -6.8}, {"member": "SnCl2 + BH3 → SnHCl + BH2Cl", "ωB97M-V": 47.7, "PW6B95-D3(BJ)": 50.7, "PBE0-D3(BJ)": 47.3, "r²SCAN-D4": 51.3}, {"member": "SnCl4 + BH3 → SnHCl3 + BH2Cl", "note": "Its own record has doubts.", "ωB97M-V": -31.3, "PW6B95-D3(BJ)": -32.3, "PBE0-D3(BJ)": -34.0, "r²SCAN-D4": -32.4}, {"member": "SnH2Cl2 + BH3 → SnH3Cl + BH2Cl", "note": "Its own record has doubts.", "ωB97M-V": -16.3, "PW6B95-D3(BJ)": -16.8, "PBE0-D3(BJ)": -18.9, "r²SCAN-D4": -17.4}, {"member": "SnH3Cl + BH3 → SnH4 + BH2Cl", "note": "Its own record has doubts.", "ωB97M-V": -16.1, "PW6B95-D3(BJ)": -16.6, "PBE0-D3(BJ)": -19.1, "r²SCAN-D4": -18.5}, {"member": "SnHCl + BH3 → SnH2 + BH2Cl", "note": "Its own record has doubts.", "ωB97M-V": 34.6, "PW6B95-D3(BJ)": 37.8, "PBE0-D3(BJ)": 34.0, "r²SCAN-D4": 37.1}, {"member": "SnHCl3 + BH3 → SnH2Cl2 + BH2Cl", "note": "Its own record has doubts.", "ωB97M-V": -21.9, "PW6B95-D3(BJ)": -22.8, "PBE0-D3(BJ)": -24.6, "r²SCAN-D4": -22.8}, {"member": "Ta(CH3)3Cl2 + BH3 → TaH(CH3)3Cl + BH2Cl", "ωB97M-V": 80.2, "PW6B95-D3(BJ)": 82.7, "PBE0-D3(BJ)": 78.5, "r²SCAN-D4": 84.5}, {"member": "TaCl5 + BH3 → TaHCl4 + BH2Cl", "ωB97M-V": 17.5, "PW6B95-D3(BJ)": 21.9, "PBE0-D3(BJ)": 18.5, "r²SCAN-D4": 25.0}, {"member": "TaH(CH3)3Cl + BH3 → TaH2(CH3)3 + BH2Cl", "note": "Its own record has doubts.", "ωB97M-V": 78.0, "PW6B95-D3(BJ)": 78.7, "PBE0-D3(BJ)": 76.1, "r²SCAN-D4": 80.0}, {"member": "TaH2Cl3 + BH3 → TaH3Cl2 + BH2Cl", "note": "Its own record has doubts.", "ωB97M-V": 45.6, "PW6B95-D3(BJ)": 53.2, "PBE0-D3(BJ)": 48.9, "r²SCAN-D4": 58.1}, {"member": "TaH3Cl2 + BH3 → TaH4Cl + BH2Cl", "note": "Its own record has doubts.", "ωB97M-V": 104.0, "PW6B95-D3(BJ)": 107.9, "PBE0-D3(BJ)": 107.6, "r²SCAN-D4": 112.4}, {"member": "TaHCl4 + BH3 → TaH2Cl3 + BH2Cl", "note": "Its own record has doubts.", "ωB97M-V": 42.8, "PW6B95-D3(BJ)": 45.7, "PBE0-D3(BJ)": 43.7, "r²SCAN-D4": 48.2}, {"member": "Ti(CH3)Cl3 + BH3 → TiH(CH3)Cl2 + BH2Cl", "note": "Its own record has doubts.", "ωB97M-V": 83.9, "PW6B95-D3(BJ)": 90.8, "PBE0-D3(BJ)": 90.6, "r²SCAN-D4": 99.5}, {"member": "Ti(N(CH3)2)2Cl2 + BH3 → TiH(N(CH3)2)2Cl + BH2Cl", "ωB97M-V": 87.3, "PW6B95-D3(BJ)": 92.1, "PBE0-D3(BJ)": 92.0, "r²SCAN-D4": 98.8}, {"member": "TiCl4 + BH3 → TiHCl3 + BH2Cl", "ωB97M-V": 61.4, "PW6B95-D3(BJ)": 71.6, "PBE0-D3(BJ)": 71.9, "r²SCAN-D4": 83.5}, {"member": "TiCpCl3 + BH3 → TiHCpCl2 + BH2Cl (Cp is cyclopentadienyl, C5H5)", "ωB97M-V": 42.6, "PW6B95-D3(BJ)": 52.0, "PBE0-D3(BJ)": 50.7, "r²SCAN-D4": 60.6}, {"member": "TiH2Cl2 + BH3 → TiH3Cl + BH2Cl", "note": "Its own record has doubts.", "ωB97M-V": 103.1, "PW6B95-D3(BJ)": 107.8, "PBE0-D3(BJ)": 107.1, "r²SCAN-D4": 114.9}, {"member": "TiH3Cl + BH3 → TiH4 + BH2Cl", "note": "Its own record has doubts.", "ωB97M-V": 110.7, "PW6B95-D3(BJ)": 114.5, "PBE0-D3(BJ)": 113.5, "r²SCAN-D4": 121.1}, {"member": "TiHCl3 + BH3 → TiH2Cl2 + BH2Cl", "note": "Its own record has doubts.", "ωB97M-V": 89.1, "PW6B95-D3(BJ)": 96.0, "PBE0-D3(BJ)": 95.9, "r²SCAN-D4": 105.4}, {"member": "TiHCpCl2 + BH3 → TiH2CpCl + BH2Cl (Cp is cyclopentadienyl, C5H5)", "note": "Its own record has doubts.", "ωB97M-V": 87.1, "PW6B95-D3(BJ)": 92.7, "PBE0-D3(BJ)": 91.8, "r²SCAN-D4": 99.0}, {"member": "VCl4 + BH3 → VHCl3 + BH2Cl", "note": "Its own record has doubts.", "ωB97M-V": 21.5, "PW6B95-D3(BJ)": 32.7, "PBE0-D3(BJ)": 32.4, "r²SCAN-D4": 46.2}, {"member": "VOCl3 + BH3 → VH(O)Cl2 + BH2Cl", "note": "Its own record has doubts.", "ωB97M-V": 20.4, "PW6B95-D3(BJ)": 32.2, "PBE0-D3(BJ)": 32.9, "r²SCAN-D4": 47.6}, {"member": "WCl5 + BH3 → WHCl4 + BH2Cl", "note": "Its own record has doubts.", "ωB97M-V": -19.9, "PW6B95-D3(BJ)": -13.2, "PBE0-D3(BJ)": -17.4, "r²SCAN-D4": -9.8}, {"member": "WCl6 + BH3 → WHCl5 + BH2Cl", "note": "Its own record has doubts.", "ωB97M-V": -31.7, "PW6B95-D3(BJ)": -14.6, "PBE0-D3(BJ)": -18.5, "r²SCAN-D4": -0.1}, {"member": "WH(O)2Cl + BH3 → WH2(O)2 + BH2Cl", "note": "Its own record has doubts.", "ωB97M-V": 50.1, "PW6B95-D3(BJ)": 53.0, "PBE0-D3(BJ)": 51.5, "r²SCAN-D4": 56.9}, {"member": "WH(O)Cl3 + BH3 → WH2(O)Cl2 + BH2Cl", "ωB97M-V": -34.8, "PW6B95-D3(BJ)": -26.6, "PBE0-D3(BJ)": -29.5, "r²SCAN-D4": -19.5}, {"member": "WH2(O)Cl2 + BH3 → WH3(O)Cl + BH2Cl", "ωB97M-V": -1.4, "PW6B95-D3(BJ)": 3.7, "PBE0-D3(BJ)": 1.3, "r²SCAN-D4": 8.4}, {"member": "WH2Cl3 + BH3 → WH3Cl2 + BH2Cl", "note": "Its own record has doubts.", "ωB97M-V": 2.8, "PW6B95-D3(BJ)": 7.4, "PBE0-D3(BJ)": 4.7, "r²SCAN-D4": 8.5}, {"member": "WH2Cl4 + BH3 → WH3Cl3 + BH2Cl", "ωB97M-V": -67.1, "PW6B95-D3(BJ)": -54.8, "PBE0-D3(BJ)": -62.3, "r²SCAN-D4": -49.0}, {"member": "WH3(O)Cl + BH3 → WH4(O) + BH2Cl", "note": "Its own record has doubts.", "ωB97M-V": 92.9, "PW6B95-D3(BJ)": 95.0, "PBE0-D3(BJ)": 93.4, "r²SCAN-D4": 98.7}, {"member": "WH3Cl2 + BH3 → WH4Cl + BH2Cl", "note": "Its own record has doubts.", "ωB97M-V": 50.5, "PW6B95-D3(BJ)": 54.0, "PBE0-D3(BJ)": 50.6, "r²SCAN-D4": 53.3}, {"member": "WH3Cl3 + BH3 → WH4Cl2 + BH2Cl", "note": "Its own record has doubts.", "ωB97M-V": 4.3, "PW6B95-D3(BJ)": 9.2, "PBE0-D3(BJ)": 7.3, "r²SCAN-D4": 12.0}, {"member": "WHCl4 + BH3 → WH2Cl3 + BH2Cl", "note": "Its own record has doubts.", "ωB97M-V": -27.5, "PW6B95-D3(BJ)": -19.5, "PBE0-D3(BJ)": -24.4, "r²SCAN-D4": -17.0}, {"member": "WHCl5 + BH3 → WH2Cl4 + BH2Cl", "note": "Its own record has doubts.", "ωB97M-V": -72.7, "PW6B95-D3(BJ)": -63.6, "PBE0-D3(BJ)": -66.5, "r²SCAN-D4": -59.5}, {"member": "WO2Cl2 + BH3 → WH(O)2Cl + BH2Cl", "ωB97M-V": 23.6, "PW6B95-D3(BJ)": 28.4, "PBE0-D3(BJ)": 27.8, "r²SCAN-D4": 35.1}, {"member": "WOCl4 + BH3 → WH(O)Cl3 + BH2Cl", "ωB97M-V": -28.4, "PW6B95-D3(BJ)": -21.5, "PBE0-D3(BJ)": -24.5, "r²SCAN-D4": -15.9}, {"member": "YCl3 + BH3 → YHCl2 + BH2Cl", "note": "Its own record has doubts.", "ωB97M-V": 129.2, "PW6B95-D3(BJ)": 131.5, "PBE0-D3(BJ)": 129.5, "r²SCAN-D4": 134.1}, {"member": "ZnCl2 + BH3 → ZnHCl + BH2Cl", "ωB97M-V": 9.5, "PW6B95-D3(BJ)": 9.5, "PBE0-D3(BJ)": 8.0, "r²SCAN-D4": 6.0}, {"member": "ZrCl4 + BH3 → ZrHCl3 + BH2Cl", "ωB97M-V": 95.9, "PW6B95-D3(BJ)": 99.3, "PBE0-D3(BJ)": 98.3, "r²SCAN-D4": 103.7}, {"member": "ZrH2Cl2 + BH3 → ZrH3Cl + BH2Cl", "note": "Its own record has doubts.", "ωB97M-V": 117.3, "PW6B95-D3(BJ)": 118.8, "PBE0-D3(BJ)": 117.1, "r²SCAN-D4": 122.3}, {"member": "ZrH3Cl + BH3 → ZrH4 + BH2Cl", "note": "Its own record has doubts.", "ωB97M-V": 122.9, "PW6B95-D3(BJ)": 123.8, "PBE0-D3(BJ)": 122.0, "r²SCAN-D4": 127.5}, {"member": "ZrHCl3 + BH3 → ZrH2Cl2 + BH2Cl", "note": "Its own record has doubts.", "ωB97M-V": 109.4, "PW6B95-D3(BJ)": 111.7, "PBE0-D3(BJ)": 110.4, "r²SCAN-D4": 115.7}], "agreement": {"margin": 4.0, "all methods": {"on_each_member's_sign": {"agree": 98, "disagree": 3, "too_close_to_tell": 6}, "on_each_pair's_order": {"agree": 5186, "disagree": 96, "too_close_to_tell": 389}}, "PBE0-D3(BJ) against ωB97M-V": {"on_each_member's_sign": {"agree": 101, "disagree": 0, "too_close_to_tell": 6}, "on_each_pair's_order": {"agree": 5331, "disagree": 12, "too_close_to_tell": 328}, "mean_difference": 1.35, "mean_absolute_difference_as_percent_of_the_mean_size": 6.9, "mean_absolute_difference_in_changes_between_members_as_percent_of_their_mean_size": 7.2}, "r²SCAN-D4 against ωB97M-V": {"on_each_member's_sign": {"agree": 98, "disagree": 3, "too_close_to_tell": 6}, "on_each_pair's_order": {"agree": 5211, "disagree": 94, "too_close_to_tell": 366}, "mean_difference": 6.72, "mean_absolute_difference_as_percent_of_the_mean_size": 16.4, "mean_absolute_difference_in_changes_between_members_as_percent_of_their_mean_size": 14.1}, "PW6B95-D3(BJ) against ωB97M-V": {"on_each_member's_sign": {"agree": 100, "disagree": 0, "too_close_to_tell": 6}, "on_each_pair's_order": {"agree": 5227, "disagree": 14, "too_close_to_tell": 324}, "mean_difference": 3.48, "mean_absolute_difference_as_percent_of_the_mean_size": 8.5, "mean_absolute_difference_in_changes_between_members_as_percent_of_their_mean_size": 7.3}}}, {"quantity": "the enthalpy of the fastest path's highest saddle over the free reactants at 298 K, in kJ/mol", "methods_and_checks": ["Single points in def2-TZVPD in PySCF, on ωB97X-D3(BJ) structures (or in a few cases ωB97X-V's) that the learned potential OrbMol-v2 proposed, with harmonic thermal terms. Each is one reaction of free molecules in the gas, which was listed by rule, and the pair may react faster in another way. Against measurements on small molecules, ωB97M-V missed three of our five marks. Its reaction enthalpies are off by 7 kJ/mol on average (8%) in 27 cases with no transition metal, which passed, and by 20 (24%) in 14 with one, which missed. Its 16 rates of abstraction are off threefold on average, which passed. Its 12 other rates are off twentyfold, and their changes between like cases by 106%, which missed. The worst are its only two of transition metals: Ti(NMe2)4 with NH3 is ten million times too slow, for no known reason, and Fe(CO)4 with H2, which changes spin, 20,000 times too fast. Its 20 activation energies are off by 7 kJ/mol (42%), which missed. In that order CCSD(T), which lacks that Ti case, is off by 6%, 16%, elevenfold, eightfold and 21%. Four more cases have no calculated rate. Nearly all the rates are of silanes and germanes, and none is of Mo, W, Ru, Rh or Ir, nor of an exchange between centres, a silylation, an addition to an oxo or a transfer of O."], "members": [{"member": "BCl3 + BH3 → BHCl2 + BH2Cl", "note": "Its own record has doubts.", "ωB97M-V": -7.8, "PW6B95-D3(BJ)": -11.4, "PBE0-D3(BJ)": -16.6, "r²SCAN-D4": -14.9}, {"member": "CrO2Cl2 + BH3 → CrH(O)2Cl + BH2Cl", "note": "Its own record has doubts.", "ωB97M-V": -11.5, "PW6B95-D3(BJ)": -17.6, "PBE0-D3(BJ)": -20.7, "r²SCAN-D4": -20.0}, {"member": "GeCl4 + BH3 → GeHCl3 + BH2Cl", "ωB97M-V": 44.7, "PW6B95-D3(BJ)": 31.8, "PBE0-D3(BJ)": 24.3, "r²SCAN-D4": 27.1}, {"member": "GeH2Cl2 + BH3 → GeH3Cl + BH2Cl", "ωB97M-V": 34.6, "PW6B95-D3(BJ)": 22.1, "PBE0-D3(BJ)": 15.2, "r²SCAN-D4": 17.7}, {"member": "GeH3Cl + BH3 → GeH4 + BH2Cl", "ωB97M-V": 39.7, "PW6B95-D3(BJ)": 28.1, "PBE0-D3(BJ)": 22.3, "r²SCAN-D4": 25.9}, {"member": "MoCl5 + BH3 → MoHCl4 + BH2Cl", "note": "Its own record has doubts.", "ωB97M-V": -54.3, "PW6B95-D3(BJ)": -44.3, "PBE0-D3(BJ)": -47.6, "r²SCAN-D4": -34.1}, {"member": "MoCp2Cl2 + BH3 → MoHCp2Cl + BH2Cl (Cp is cyclopentadienyl, C5H5)", "ωB97M-V": 44.3, "PW6B95-D3(BJ)": 34.6, "PBE0-D3(BJ)": 31.4, "r²SCAN-D4": 34.1}, {"member": "MoH2Cl2 + BH3 → MoH3Cl + BH2Cl (MoH2Cl2 as a triplet) (MoH3Cl as a triplet)", "note": "Its own record has doubts.", "ωB97M-V": -32.0, "PW6B95-D3(BJ)": -37.6, "PBE0-D3(BJ)": -44.7, "r²SCAN-D4": -41.7}, {"member": "MoOCl3 + BH3 → MoH(O)Cl2 + BH2Cl", "note": "Its own record has doubts.", "ωB97M-V": -64.6, "PW6B95-D3(BJ)": -73.7, "PBE0-D3(BJ)": -83.8, "r²SCAN-D4": -76.3}, {"member": "NiH(tmeda)Cl + BH3 → NiH2(tmeda) + BH2Cl (tmeda is tetramethylethylenediamine, C6H16N2) (NiH(tmeda)Cl as a triplet)", "note": "Its own record has doubts.", "ωB97M-V": -5.5, "PW6B95-D3(BJ)": -6.3, "PBE0-D3(BJ)": -5.9, "r²SCAN-D4": -4.6}, {"member": "PtCl2(CO)2 + BH3 → PtHCl(CO)2 + BH2Cl", "note": "Its own record has doubts.", "ωB97M-V": -14.9, "PW6B95-D3(BJ)": -21.2, "PBE0-D3(BJ)": -29.5, "r²SCAN-D4": -28.2}, {"member": "ReCl5 + BH3 → ReHCl4 + BH2Cl (ReCl5 as a triplet) (ReHCl4 as a triplet)", "note": "Its own record has doubts.", "ωB97M-V": -23.4, "PW6B95-D3(BJ)": -30.1, "PBE0-D3(BJ)": -33.1, "r²SCAN-D4": -27.7}, {"member": "RhCl(CO)2 + BH3 → RhH(CO)2 + BH2Cl", "note": "Its own record has doubts.", "ωB97M-V": -127.2, "PW6B95-D3(BJ)": -132.3, "PBE0-D3(BJ)": -139.4, "r²SCAN-D4": -136.1}, {"member": "RhCl3 + BH3 → RhHCl2 + BH2Cl (RhHCl2 as a triplet)", "note": "Its own record has doubts.", "ωB97M-V": -128.4, "PW6B95-D3(BJ)": -140.2, "PBE0-D3(BJ)": -148.3, "r²SCAN-D4": -151.5}, {"member": "RuCl2(CO)3 + BH3 → RuHCl(CO)3 + BH2Cl", "note": "Its own record has doubts.", "ωB97M-V": -110.6, "PW6B95-D3(BJ)": -99.9, "PBE0-D3(BJ)": -101.8, "r²SCAN-D4": -94.6}, {"member": "RuCl4 + BH3 → RuHCl3 + BH2Cl", "note": "Its own record has doubts.", "ωB97M-V": -94.6, "PW6B95-D3(BJ)": -97.7, "PBE0-D3(BJ)": -109.8, "r²SCAN-D4": -104.8}, {"member": "SiCl(CH3)3 + BH3 → SiH(CH3)3 + BH2Cl", "ωB97M-V": 48.4, "PW6B95-D3(BJ)": 37.5, "PBE0-D3(BJ)": 31.7, "r²SCAN-D4": 36.4}, {"member": "SiCl4 + BH3 → SiHCl3 + BH2Cl", "ωB97M-V": 58.9, "PW6B95-D3(BJ)": 43.9, "PBE0-D3(BJ)": 36.8, "r²SCAN-D4": 43.3}, {"member": "SiH2Cl2 + BH3 → SiH3Cl + BH2Cl", "ωB97M-V": 41.7, "PW6B95-D3(BJ)": 26.9, "PBE0-D3(BJ)": 20.5, "r²SCAN-D4": 25.8}, {"member": "SiHCl3 + BH3 → SiH2Cl2 + BH2Cl", "ωB97M-V": 50.1, "PW6B95-D3(BJ)": 35.2, "PBE0-D3(BJ)": 29.0, "r²SCAN-D4": 35.0}, {"member": "SnCl4 + BH3 → SnHCl3 + BH2Cl", "note": "Its own record has doubts.", "ωB97M-V": 2.2, "PW6B95-D3(BJ)": -8.4, "PBE0-D3(BJ)": -14.6, "r²SCAN-D4": -13.3}, {"member": "SnH2Cl2 + BH3 → SnH3Cl + BH2Cl", "note": "Its own record has doubts.", "ωB97M-V": 0.8, "PW6B95-D3(BJ)": -10.2, "PBE0-D3(BJ)": -16.2, "r²SCAN-D4": -14.6}, {"member": "SnH3Cl + BH3 → SnH4 + BH2Cl", "note": "Its own record has doubts.", "ωB97M-V": 4.0, "PW6B95-D3(BJ)": -7.1, "PBE0-D3(BJ)": -11.2, "r²SCAN-D4": -9.1}, {"member": "SnHCl3 + BH3 → SnH2Cl2 + BH2Cl", "note": "Its own record has doubts.", "ωB97M-V": 1.7, "PW6B95-D3(BJ)": -9.8, "PBE0-D3(BJ)": -16.3, "r²SCAN-D4": -14.5}, {"member": "VOCl3 + BH3 → VH(O)Cl2 + BH2Cl", "note": "Its own record has doubts.", "ωB97M-V": -9.3, "PW6B95-D3(BJ)": -20.0, "PBE0-D3(BJ)": -25.2, "r²SCAN-D4": -21.8}, {"member": "WCl6 + BH3 → WHCl5 + BH2Cl", "note": "Its own record has doubts.", "ωB97M-V": 17.6, "PW6B95-D3(BJ)": 12.6, "PBE0-D3(BJ)": 9.8, "r²SCAN-D4": 15.4}], "agreement": {"margin": 4.0, "all methods": {"on_each_member's_sign": {"agree": 22, "disagree": 0, "too_close_to_tell": 4}, "on_each_pair's_order": {"agree": 290, "disagree": 6, "too_close_to_tell": 29}}, "PW6B95-D3(BJ) against ωB97M-V": {"on_each_member's_sign": {"agree": 22, "disagree": 0, "too_close_to_tell": 4}, "on_each_pair's_order": {"agree": 293, "disagree": 0, "too_close_to_tell": 32}, "mean_difference": -7.68, "mean_absolute_difference_as_percent_of_the_mean_size": 22.5, "mean_absolute_difference_in_changes_between_members_as_percent_of_their_mean_size": 11.0}, "PBE0-D3(BJ) against ωB97M-V": {"on_each_member's_sign": {"agree": 22, "disagree": 0, "too_close_to_tell": 4}, "on_each_pair's_order": {"agree": 293, "disagree": 5, "too_close_to_tell": 27}, "mean_difference": -13.4, "mean_absolute_difference_as_percent_of_the_mean_size": 35.4, "mean_absolute_difference_in_changes_between_members_as_percent_of_their_mean_size": 13.5}, "r²SCAN-D4 against ωB97M-V": {"on_each_member's_sign": {"agree": 22, "disagree": 0, "too_close_to_tell": 4}, "on_each_pair's_order": {"agree": 292, "disagree": 6, "too_close_to_tell": 27}, "mean_difference": -9.68, "mean_absolute_difference_as_percent_of_the_mean_size": 30.4, "mean_absolute_difference_in_changes_between_members_as_percent_of_their_mean_size": 15.3}}}]}